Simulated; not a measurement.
{"formula": "LiAcW2O8", "space_group": "P-1", "property": "orbital make-up of the electronic states", "method": {"name": "r²SCAN, with Löwdin's projections of the states", "program": "our DFT code", "known_error": "In our tests on 61 crystals, our DFT code and VASP agreed within 0.05 eV on a centre and 1 point on a share nine times in ten, but another choice of orbitals often changes a share by 10 to 60% of itself, and typically moves a centre by 0.1 eV, or by 0.3 for an early metal's d and 0.7 for a metal's p."}, "notes": ["Our DFT code projects the states on free atoms' orbitals, made orthogonal by Löwdin's method, and our own script averages over energy, so counts and shares are approximate.", "A shell's centre is the mean energy of the middle 80% of its filled states, over all its element's atoms, and its marks are the means around their 10% and 90% points. Its count includes its share of the bonds, so a formally empty shell has one too.", "What a shell has below the lowest energy that is counted, as in the 2s bands of N, O and F, is left out, so its count can be short.", "Energies are from the valence-band top, and states are counted down to −12 eV. A shell may have gaps between its marks, so its centre is a mean and needn't be a level. Weight in a distant band can pull a mark far out, and the centre too.", "The shares of the highest filled and the lowest empty state are means over any states that are degenerate with them. Those within 0.3 eV can differ, since a flatter band nearby can outweigh that state.", "The rest of the states lies in shells that aren't named, such as most elements' outer s, or in no orbital, as between the atoms. Most metals' empty p shells aren't projected on, so their neighbours' counts and shares take in part of that weight.", "The d shell of Ac is wide enough to take in part of the neighbours' states, so its weight in the filled states can be too high.", "The f shell of Ac is empty in the free atom, so its count is mixed in from other states, and its weight in the filled states depends much on the projection.", "These states are calculated without spin–orbit coupling, which would split W 5d.", "The remaining notes are on the crystal's structure and ground state.", "In a wide-gap oxide of Ti, V, Nb, Ta, Mo or W, the gap in r²SCAN is typically 0 to 15% below the measured edge of absorption, by our tests."], "structure": {"cell": {"a": 7.216, "b": 7.459, "c": 7.776, "alpha": 113.53, "beta": 115.95, "gamma": 90.81}, "sites": [["Li", "2i", 0.2581, 0.1686, 0.5025], ["Ac", "2i", 0.1893, 0.7874, 0.9583], ["W", "2i", 0.2504, 0.7904, 0.5174], ["W", "2i", 0.3611, 0.4048, 0.227], ["O", "2i", 0.0336, 0.7973, 0.5722], ["O", "2i", 0.1437, 0.4968, 0.3075], ["O", "2i", 0.1859, 0.1568, 0.0821], ["O", "2i", 0.1802, 0.8677, 0.3116], ["O", "2i", 0.3013, 0.4878, 0.0314], ["O", "2i", 0.3847, 0.6666, 0.7435], ["O", "2i", 0.4321, 0.0241, 0.7352], ["O", "2i", 0.4855, 0.3279, 0.5137]], "relaxed_in": "r²SCAN", "starting_structure": "a guess, made by putting other elements into another crystal's structure, and relaxing or resizing it with learned potentials"}, "values": {"filled_shells": {"Ac 6d": {"electrons_per_atom": 1.0, "centre_eV": -2.72, "lower_mark_eV": -4.7, "upper_mark_eV": -0.7}, "Ac 5f": {"electrons_per_atom": 0.4, "centre_eV": -2.05, "lower_mark_eV": -4.2, "upper_mark_eV": -0.4}, "W 5d": {"electrons_per_atom": 3.1, "centre_eV": -3.69, "lower_mark_eV": -4.9, "upper_mark_eV": -2.2}, "O 2p": {"electrons_per_atom": 4.8, "centre_eV": -1.95, "lower_mark_eV": -4.4, "upper_mark_eV": -0.3}}, "shares_within_0.3_eV_of_the_valence_band_top_percent": {"O 2p": 96, "W 5d": 1, "Ac 5f": 1, "Ac 6d": 1, "the rest": 2}, "shares_within_0.3_eV_of_the_conduction_band_bottom_percent": {"W 5d": 67, "O 2p": 26, "Ac 6d": 2, "Ac 5f": 1, "the rest": 4}, "shares_of_the_highest_filled_state_percent": {"O 2p": 97, "the rest": 2}, "shares_of_the_lowest_empty_state_percent": {"W 5d": 66, "O 2p": 26, "Ac 6d": 4, "Ac 5f": 1, "the rest": 4}}, "ground_state": {"method": "r²SCAN", "program": "our DFT code", "energy_above_hull_meV_per_atom": 0, "magnetic_order": "none"}, "run_times": {"this_property": ["Our DFT code, r²SCAN single point with density of states (24 atoms, 4×4×4 k-mesh, 9×9×9 k-mesh for the density of states): 87 s on 16 vCPUs (AMD EPYC)."]}}